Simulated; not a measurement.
{"material": "F-43m HfPdSn(110) on Pnnm OsSb₂(110)", "family": "junctions of semiconductors and insulators", "design": {"substrate": "OsSb2", "film": "HfPdSn", "fit": 1}, "method": "One abrupt interface between two stoichiometric slabs in vacuum, at 0 K, with the film strained to the substrate. Indices are on the axes of each space group's standard setting. Each crystal was relaxed beforehand in r²SCAN+rVV10 in VASP. The learned potential PET-MAD ranked its faces and endings, and with D3 chose the arrangement, and but for magnetic metals and some other magnets set the film's thinning and inner displacements and each slab's far face, which DFT holds as they are. r²SCAN+rVV10 in our DFT code (PAW, 480 eV, dipole correction) relaxed up to 6 Å on each side of the interface, and the same atoms of each slab alone, for up to three pairs of endings. The values are those of the pair with the highest work of separation less the cost of its two cuts, which is the potential's less what the bare slabs gain in DFT. Band edges are those of the unstrained bulk crystals in HSE06, plus any spin–orbit shift from r²SCAN in VASP, lined up by the atoms' potentials in each slab's middle, and followed to the interface along any field there.", "check_against_measurements": {"summary": "The valence offsets were compared with published measurements on 103 pairs, whatever face was measured, and the conduction offsets on 40, many of them derived from measured gaps. They were 0.91 and 0.93 eV off (root mean square). Half of the valence offsets were within 0.38 eV, but 19 missed by over 1 eV, and the worst by 3.9 eV. Sorted afterwards, those with a face that is said to be made neutral by a partly filled plane, or with a warning of a field, did no better than predicting no change, and those with a gap of over 6 eV were about 1.2 eV off. The work and the dipole are unchecked. About a fifth of the library was added after this comparison: most of its magnets, ordered alloys and semimetals, every crystal of over 24 atoms, and those with Pr, Nd or a noble gas.", "properties": {"valence offset": {"bar": "missed, with a mean error in a change of 0.92 eV, against a bar of 0.35 and 1.76 for predicting no change", "least_change_taken_as_resolved": "0.95 eV"}, "conduction offset": {"bar": "missed, with a mean error in a change of 0.70 eV, against a bar of 0.35 and 1.42 for predicting no change", "least_change_taken_as_resolved": "0.95 eV"}}}, "known_limit": "Our DFT code often warns that a k-mesh, which is shifted off Γ, lacks the crystal's symmetry. For 107 bulk crystals with that warning, the HSE06 gaps were within 0.1 eV of VASP's. Its effect on the slabs is untested.", "warnings": ["Nothing tests how far the two crystals would react in time, or whether this interface could be grown. Other faces, endings or oxygen contents can give very different values."], "caution": "Some of these results are doubtful; see the notes after them.", "substrate": {"formula": "OsSb2", "space_group": "Pnnm", "lattice_lengths_A": [5.95, 6.703, 3.226], "face": "(110)", "cells_in_the_ending": 1, "outer_planes_before_relaxing": "Sb, Sb at 1.3 Å, Os₂ at 2.0 Å, Sb at 2.8 Å", "on_the_relaxed_bare_face": "each element's outermost atom lies at a depth of 0.0 Å for Sb and 1.6 Å for Os", "hse06_gap_eV": 0.88, "r2scan_rvv10_gap_without_spin_orbit_coupling_eV": 0.51, "spin_orbit_coupling_included": true, "bare_ionisation_energy_eV": 5.17, "bare_electron_affinity_eV": 4.28}, "film": {"formula": "HfPdSn", "space_group": "F-43m", "lattice_lengths_A": [6.301, 6.301, 6.301], "face": "(110)", "cells_in_the_ending": 1, "outer_planes_before_relaxing": "HfPdSn, HfPdSn at 2.2 Å", "on_the_relaxed_bare_face": "each element's outermost atom lies at a depth of 0.0 Å for Sn, 0.3 Å for Pd and 0.3 Å for Hf", "note": "The lattice lengths are the unstrained crystal's, and the bare levels the strained film's.", "hse06_gap_eV": 0.58, "r2scan_rvv10_gap_without_spin_orbit_coupling_eV": 0.48, "spin_orbit_coupling_included": true, "bare_ionisation_energy_eV": 4.68, "bare_electron_affinity_eV": 4.1}, "fit": "2 cells of HfPdSn(110) on 2 of OsSb₂(110), with [001] along [001], in 57.8 Å² and 120 atoms; the film is strained by +2.4% and +0.6% in the plane and −1.2% along its normal", "values": {"valence_offset_eV": 0.52, "conduction_offset_eV": 0.21, "work_of_separation_J_per_m2": 2.07, "shortest_distance_across_A": 2.5, "interface_dipole_eV": 0.03, "alignment": "staggered (type II), with the lower conduction edge in OsSb₂ and the higher valence edge in HfPdSn"}, "standard_errors": {}, "definitions": {"valence_offset_eV": "The film's valence edge less the substrate's.", "conduction_offset_eV": "The film's conduction edge less the substrate's.", "work_of_separation_J_per_m2": "The energy to part the interface into two relaxed slabs, with the film still strained.", "shortest_distance_across_A": "The shortest distance between an atom of the substrate and one of the film.", "interface_dipole_eV": "How far joining raises the film's levels against the substrate's, from where a common vacuum level puts them."}, "search": ["the learned potential PET-MAD, with D3's dispersion, relaxed 32 placings, and has a work of separation of 2.07 J/m² for this one", "OsSb₂ ends, before relaxing and in one cell of its face, in Sb, Sb at 1.3 Å, Os₂ at 2.0 Å, Sb at 2.8 Å", "HfPdSn ends, before relaxing and in one cell of its face, in HfPdSn, HfPdSn at 2.2 Å"], "other_endings": [], "bonding": "shortest distance across 2.50 Å (Pd–Sb, the film's atom first); contacts within 1.17 times their covalent radii and 0.7 Å of both atoms' shortest: Pd–Sb 5.2 per nm² at 2.50–2.99 Å, Sn–Sb 1.7 per nm² at 2.83 Å, Hf–Sb 6.9 per nm² at 2.90–3.29 Å, Sn–Os 1.7 per nm² at 3.13 Å, Hf–Os 5.2 per nm² at 3.26–3.69 Å", "structure": {"cell_A": [[6.451, 0.0, 0.0], [0.0, 8.963, 0.0], [0.0, 0.0, 56.0]], "symbols": "Sb Sb Os Os Sb Sb Sb Sb Os Os Sb Sb Sb Sb Os Os Sb Sb Sb Sb Os Os Sb Sb Sb Sb Os Os Sb Sb Sb Sb Os Os Sb Sb Sb Sb Os Os Sb Sb Sb Sb Os Os Sb Sb Sb Sb Os Os Sb Sb Sb Sb Os Os Sb Sb Hf Pd Sn Hf Pd Sn Hf Pd Sn Hf Pd Sn Hf Pd Sn Hf Pd Sn Hf Pd Sn Hf Pd Sn Hf Pd Sn Hf Pd Sn Hf Pd Sn Hf Pd Sn Hf Pd Sn Hf Pd Sn Hf Pd Sn Hf Pd Sn Hf Pd Sn Hf Pd Sn Hf Pd Sn Hf Pd Sn", "substrate_atoms": 60, "positions_from_the_learned_potential_A": [[6.45, 3.89, 6.57], [1.61, 8.83, 7.52], [6.45, 6.88, 8.3], [1.61, 2.43, 8.21], [1.61, 4.96, 9.12], [6.45, 1.86, 10.26], [6.45, 7.96, 10.67], [1.61, 4.85, 11.94], [0.0, 2.89, 12.73], [1.61, 7.37, 12.73], [1.61, 0.92, 13.52], [0.0, 6.82, 14.78], [0.0, 3.97, 15.13], [1.61, 0.9, 16.39], [0.0, 7.9, 17.18], [1.61, 3.42, 17.18], [1.61, 5.93, 17.97], [0.0, 2.87, 19.23], [0.0, 0.02, 19.58], [1.61, 5.92, 20.84], [0.0, 3.95, 21.63], [1.61, 8.43, 21.63], [1.61, 1.98, 22.42], [6.45, 7.89, 23.75], [6.43, 5.04, 24.04], [1.52, 1.85, 25.2], [0.0, 8.94, 26.38], [1.58, 4.4, 26.0], [1.67, 6.94, 26.87], [0.01, 3.48, 27.98], [3.22, 3.89, 6.57], [4.84, 8.83, 7.52], [3.22, 6.88, 8.3], [4.83, 2.43, 8.21], [4.84, 4.96, 9.12], [3.23, 1.86, 10.26], [3.22, 7.96, 10.67], [4.84, 4.85, 11.94], [3.23, 2.89, 12.73], [4.84, 7.37, 12.73], [4.84, 0.92, 13.52], [3.23, 6.82, 14.78], [3.23, 3.97, 15.13], [4.84, 0.9, 16.39], [3.23, 7.9, 17.18], [4.84, 3.42, 17.18], [4.84, 5.93, 17.97], [3.23, 2.87, 19.23], [3.23, 0.02, 19.58], [4.84, 5.92, 20.84], [3.23, 3.95, 21.63], [4.84, 8.43, 21.63], [4.84, 1.98, 22.42], [3.25, 7.9, 23.74], [3.23, 5.04, 24.05], [4.99, 1.91, 25.2], [3.31, 0.21, 26.26], [4.83, 4.47, 26.09], [4.8, 6.96, 27.17], [3.25, 2.84, 27.37], [1.03, 7.37, 49.15], [5.91, 0.65, 49.17], [4.23, 7.37, 49.43], [4.29, 5.12, 47.11], [2.69, 7.36, 47.03], [1.1, 5.12, 47.05], [1.06, 7.36, 44.86], [5.91, 5.12, 44.86], [4.31, 7.36, 44.86], [4.29, 0.64, 42.66], [2.69, 7.36, 42.66], [1.08, 5.12, 42.65], [1.06, 7.36, 40.46], [5.91, 5.12, 40.46], [4.31, 7.36, 40.45], [4.29, 5.12, 38.25], [2.69, 7.36, 38.25], [1.08, 0.64, 38.25], [1.06, 7.36, 36.05], [5.91, 0.64, 36.05], [4.31, 7.36, 36.05], [4.27, 5.13, 33.88], [2.69, 7.38, 33.83], [1.09, 5.15, 33.88], [1.07, 7.44, 31.62], [5.87, 5.17, 31.75], [4.29, 7.39, 31.58], [4.44, 4.99, 29.41], [2.76, 7.32, 29.36], [1.27, 5.16, 29.81], [1.03, 2.89, 49.15], [5.91, 5.13, 49.17], [4.23, 2.88, 49.43], [4.29, 0.64, 47.11], [2.69, 2.88, 47.03], [1.1, 0.64, 47.05], [1.06, 2.88, 44.86], [5.91, 0.64, 44.86], [4.31, 2.88, 44.86], [4.29, 5.12, 42.66], [2.69, 2.88, 42.66], [1.08, 0.64, 42.65], [1.06, 2.88, 40.46], [5.91, 0.64, 40.46], [4.31, 2.88, 40.45], [4.29, 0.64, 38.25], [2.69, 2.88, 38.25], [1.08, 5.12, 38.25], [1.06, 2.88, 36.05], [5.91, 5.12, 36.05], [4.31, 2.88, 36.05], [4.31, 0.63, 33.81], [2.68, 2.87, 33.89], [1.06, 0.61, 33.84], [0.98, 2.83, 31.8], [5.9, 0.6, 31.52], [4.36, 2.84, 31.72], [4.31, 0.55, 28.98], [2.62, 2.77, 29.8], [0.98, 0.57, 29.13]], "relaxed_positions_A": [[6.45, 3.89, 6.57], [1.61, 8.83, 7.52], [6.45, 6.88, 8.3], [1.61, 2.43, 8.21], [1.61, 4.96, 9.12], [6.45, 1.86, 10.26], [6.45, 7.96, 10.67], [1.61, 4.85, 11.94], [0.0, 2.89, 12.73], [1.61, 7.37, 12.73], [1.61, 0.92, 13.52], [0.0, 6.82, 14.78], [0.0, 3.97, 15.13], [1.61, 0.9, 16.39], [0.0, 7.9, 17.18], [1.61, 3.42, 17.18], [1.61, 5.93, 17.97], [0.0, 2.87, 19.23], [0.0, 0.02, 19.58], [1.61, 5.92, 20.84], [0.0, 3.95, 21.63], [1.61, 8.43, 21.63], [1.61, 1.98, 22.42], [6.45, 7.88, 23.75], [6.42, 5.03, 24.04], [1.53, 1.87, 25.2], [0.03, 8.91, 26.29], [1.56, 4.38, 26.03], [1.67, 6.94, 26.92], [-0.01, 3.47, 27.99], [3.22, 3.89, 6.57], [4.84, 8.83, 7.52], [3.22, 6.88, 8.3], [4.83, 2.43, 8.21], [4.84, 4.96, 9.12], [3.23, 1.86, 10.26], [3.22, 7.96, 10.67], [4.84, 4.85, 11.94], [3.23, 2.89, 12.73], [4.84, 7.37, 12.73], [4.84, 0.92, 13.52], [3.23, 6.82, 14.78], [3.23, 3.97, 15.13], [4.84, 0.9, 16.39], [3.23, 7.9, 17.18], [4.84, 3.42, 17.18], [4.84, 5.93, 17.97], [3.23, 2.87, 19.23], [3.23, 0.02, 19.58], [4.84, 5.92, 20.84], [3.23, 3.95, 21.63], [4.84, 8.43, 21.63], [4.84, 1.98, 22.42], [3.24, 7.91, 23.74], [3.21, 5.04, 24.06], [4.98, 1.93, 25.21], [3.29, 0.18, 26.13], [4.81, 4.48, 26.09], [4.78, 7.02, 27.19], [3.25, 2.84, 27.42], [1.04, 7.36, 49.21], [5.92, 0.64, 49.23], [4.24, 7.35, 49.49], [4.3, 5.11, 47.17], [2.7, 7.35, 47.09], [1.11, 5.11, 47.11], [1.07, 7.35, 44.92], [5.92, 5.11, 44.92], [4.32, 7.35, 44.92], [4.3, 0.63, 42.72], [2.7, 7.35, 42.72], [1.09, 5.11, 42.71], [1.07, 7.35, 40.52], [5.92, 5.11, 40.52], [4.32, 7.35, 40.51], [4.3, 5.11, 38.31], [2.7, 7.35, 38.31], [1.09, 0.63, 38.31], [1.07, 7.35, 36.11], [5.92, 0.63, 36.11], [4.32, 7.35, 36.11], [4.29, 5.12, 33.93], [2.71, 7.37, 33.88], [1.1, 5.14, 33.93], [1.1, 7.41, 31.65], [5.9, 5.15, 31.77], [4.32, 7.36, 31.64], [4.46, 4.99, 29.45], [2.78, 7.32, 29.39], [1.32, 5.13, 29.85], [1.04, 2.88, 49.21], [5.92, 5.12, 49.23], [4.24, 2.87, 49.49], [4.3, 0.63, 47.17], [2.7, 2.87, 47.09], [1.11, 0.63, 47.11], [1.07, 2.87, 44.92], [5.92, 0.63, 44.92], [4.32, 2.87, 44.92], [4.3, 5.11, 42.72], [2.7, 2.87, 42.72], [1.09, 0.63, 42.71], [1.07, 2.87, 40.52], [5.92, 0.63, 40.52], [4.32, 2.87, 40.51], [4.3, 0.63, 38.31], [2.7, 2.87, 38.31], [1.09, 5.11, 38.31], [1.07, 2.87, 36.11], [5.92, 5.11, 36.11], [4.32, 2.87, 36.11], [4.32, 0.62, 33.88], [2.69, 2.86, 33.95], [1.08, 0.6, 33.9], [1.02, 2.82, 31.83], [5.93, 0.58, 31.59], [4.38, 2.83, 31.79], [4.31, 0.61, 29.19], [2.66, 2.76, 29.84], [1.0, 0.54, 29.2]], "largest_force_eV_per_A": 0.068}, "notes_on_the_results": {"warnings": ["Alone, the slab of OsSb₂ has states deep in its gap, as a face that isn't fully reconstructed does. Its bare levels, the dipole and the work may therefore be far from a real surface's, and so may the line-up where the crystals hardly bond.", "The joined cell has rearranged, moving an atom of Sb in OsSb₂ by 1.3 Å, and another search could end elsewhere."]}, "run_times": ["structure search with the learned potential PET-MAD and D3 (120 atoms): 190 s on 16 vCPUs (AMD EPYC).", "r²SCAN+rVV10 potentials and edges of a bulk crystal in our DFT code, 2 runs (3 to 6 atoms): 4 to 12 s each on 16 vCPUs (AMD EPYC, Intel Xeon).", "HSE06 band edges of a bulk crystal in our DFT code, 2 runs (3 to 6 atoms): 8 to 11 s each on 16 vCPUs (AMD EPYC).", "r²SCAN+rVV10 relaxation of a slab in our DFT code, 3 runs (60 to 120 atoms): 88 to 1,381 s each on 16 vCPUs (AMD EPYC, Intel Xeon).", "r²SCAN+rVV10 single point of a slab in our DFT code, 3 runs (60 to 120 atoms): 62 to 375 s each on 16 vCPUs (AMD EPYC)."]}